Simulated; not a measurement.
{"material": "amorphous Ge₂₄Se₇₆", "family": "chalcogenide glasses", "design": {"Ge": 24, "As": 0, "Sb": 0, "Si": 0, "Ga": 0, "chalcogens": {"Se": 100}}, "nominal_atomic_percent": {"Ge": 24, "Se": 76.0}, "method": "One small cell of this glass, which a learned potential quenched from the melt. r²SCAN-D3 in the DFT code relaxed the atoms without spin, in a cell whose volume the potential had set, and HSE06 was run on the result. A gap lies between a cell's highest filled and lowest empty levels at Γ. The gap without tail states leaves about four orbitals per hundred atoms out of each band. The formation energy is from the elements' crystals, with no correction. The quench is many orders of magnitude faster than any real melt's, and the glass has no hydrogen or pores, so a deposited film may be denser or lighter. This composition may crystallise or unmix when it is really melted. In tests r²SCAN-D3 lowered the potential's resting cells by 20 to 75 meV/atom, so the potential's structures are approximate.", "check_against_measurements": "None of these values has been checked against measurements.", "atoms_in_the_cell": {"Ge": 19, "Se": 60}, "shows_crystalline_order": false, "formation_energy_ev_per_atom": -0.115, "r2scan_gap_ev": 1.172, "r2scan_gap_without_tail_states_ev": 1.69, "hse06_gap_ev": 1.697, "hse06_gap_without_tail_states_ev": 2.287, "relaxation": {"converged": true, "steps": 13, "energy_change_ev": -1.731, "largest_force_left_ev_per_angstrom": 0.043}, "structure_from_the_learned_potential": {"cubic_cell_side_angstrom": 13.749, "positions_angstrom": {"Ge": [[13.575, 8.201, 3.906], [8.722, 6.999, 13.398], [10.148, 8.762, 5.527], [8.268, 13.42, 3.764], [2.541, 10.599, 10.737], [4.75, 13.461, 5.103], [0.571, 11.544, 2.916], [9.77, 10.009, 8.895], [12.832, 9.885, 10.324], [6.298, 3.967, 13.146], [1.558, 5.305, 5.175], [8.352, 12.302, 0.894], [9.977, 4.581, 11.25], [6.928, 10.508, 6.656], [1.204, 7.471, 11.909], [1.717, 4.443, 13.648], [3.31, 2.234, 6.291], [7.397, 2.703, 9.649], [12.243, 0.349, 2.049]], "Se": [[11.5, 2.601, 11.065], [10.936, 11.316, 10.497], [7.542, 6.788, 11.288], [0.759, 11.218, 9.304], [1.121, 3.032, 5.765], [6.877, 0.149, 1.882], [4.544, 11.702, 13.412], [4.294, 3.625, 7.979], [0.018, 5.871, 3.46], [9.909, 13.302, 13.137], [10.092, 7.777, 9.7], [4.048, 11.811, 3.559], [7.171, 4.447, 1.575], [8.071, 2.787, 12.001], [9.575, 9.228, 13.526], [3.219, 13.683, 6.892], [4.967, 13.203, 11.639], [7.504, 10.393, 13.489], [13.275, 9.067, 12.504], [7.829, 4.734, 8.461], [11.321, 8.862, 3.421], [8.216, 3.714, 6.357], [10.534, 5.492, 13.483], [4.609, 2.299, 13.365], [9.376, 11.526, 2.892], [0.364, 5.575, 10.706], [10.866, 2.131, 8.88], [5.455, 5.816, 11.943], [1.051, 6.712, 7.033], [10.597, 6.555, 6.376], [4.673, 7.834, 6.714], [0.428, 1.736, 1.773], [13.312, 3.572, 0.508], [10.457, 1.357, 0.8], [2.324, 13.182, 2.669], [7.785, 8.902, 5.133], [10.785, 10.626, 6.844], [11.817, 0.121, 4.42], [2.046, 4.034, 11.328], [9.032, 5.457, 5.005], [0.557, 8.837, 6.081], [3.792, 5.307, 4.323], [12.765, 11.977, 1.171], [7.225, 6.789, 1.501], [4.376, 11.84, 9.818], [2.263, 11.201, 13.03], [3.416, 3.47, 1.267], [9.743, 1.409, 4.454], [7.486, 10.501, 8.98], [2.998, 8.277, 10.555], [1.32, 9.35, 2.43], [5.106, 2.009, 9.514], [13.506, 11.726, 5.077], [12.375, 7.891, 9.051], [8.843, 0.933, 8.931], [4.126, 7.622, 4.451], [1.949, 6.771, 0.291], [7.046, 12.914, 5.883], [4.554, 10.159, 6.903], [4.732, 1.971, 4.377]]}}, "structure_relaxed_by_dft": {"cubic_cell_side_angstrom": 13.749, "positions_angstrom": {"Ge": [[13.57, 8.203, 3.855], [8.7, 7.188, 13.649], [10.398, 8.71, 5.541], [8.161, 13.429, 3.786], [2.726, 10.342, 10.669], [4.615, 13.321, 5.232], [0.643, 11.545, 2.874], [9.979, 10.006, 8.856], [12.978, 9.704, 10.394], [6.097, 4.178, 13.237], [1.553, 5.248, 4.94], [8.121, 12.305, 0.938], [10.048, 4.82, 11.38], [7.071, 10.389, 6.686], [1.397, 7.223, 11.867], [1.584, 4.047, 13.527], [3.336, 2.266, 6.192], [7.238, 3.143, 9.539], [12.107, 0.454, 2.247]], "Se": [[11.37, 2.708, 11.256], [11.158, 11.222, 10.521], [7.388, 7.018, 11.605], [0.91, 10.909, 9.261], [1.173, 2.945, 5.475], [6.673, 0.176, 1.993], [4.539, 12.246, 13.132], [3.968, 3.836, 7.881], [13.708, 5.891, 3.327], [9.662, 13.422, 13.252], [10.055, 7.752, 9.588], [4.051, 11.551, 3.778], [7.128, 4.447, 1.626], [7.853, 3.183, 11.89], [9.475, 9.435, 13.66], [3.145, 0.049, 7.024], [4.449, 13.387, 11.11], [7.337, 10.503, 13.342], [13.68, 8.996, 12.552], [7.527, 5.151, 8.343], [11.33, 8.904, 3.37], [8.489, 3.922, 6.461], [10.512, 5.712, 13.666], [4.614, 2.304, 13.254], [9.272, 11.568, 2.885], [0.305, 5.409, 10.734], [10.737, 2.624, 9.003], [5.308, 6.233, 12.388], [1.114, 6.499, 6.882], [11.048, 6.517, 6.235], [4.908, 7.477, 6.843], [13.408, 2.486, 2.411], [13.074, 3.481, 0.289], [10.246, 1.335, 1.014], [2.647, 12.769, 2.36], [8.0, 8.77, 5.253], [11.128, 10.529, 6.854], [11.602, 0.018, 4.584], [2.01, 3.829, 11.211], [9.28, 5.511, 5.003], [0.734, 8.7, 6.003], [3.826, 5.156, 4.124], [12.973, 12.341, 1.109], [7.226, 6.783, 1.747], [4.558, 11.509, 9.683], [2.478, 11.077, 12.937], [3.005, 2.721, 1.158], [9.57, 1.384, 4.603], [7.721, 10.633, 8.955], [3.19, 8.03, 10.485], [1.15, 9.302, 2.232], [4.958, 2.41, 9.436], [13.728, 11.774, 5.031], [12.363, 7.701, 9.178], [8.716, 1.412, 8.849], [4.615, 7.294, 4.456], [2.157, 6.353, 0.189], [6.946, 12.817, 5.981], [4.731, 9.771, 6.832], [4.881, 1.774, 4.406]]}}, "run_times": ["a learned potential's quench at 0.5 K/ps in LAMMPS, 4 melts to a run, 4 runs (400 atoms): 5,751 to 5,779 s each on 4 vCPUs (AMD EPYC).", "a learned potential's quench of 6 small cells in LAMMPS (79 atoms): 156 s on 4 vCPUs (Intel Xeon).", "r²SCAN-D3 relaxation, 6 runs (79 to 80 atoms): 109 to 362 s each on 16 vCPUs (AMD EPYC, Intel Xeon).", "r²SCAN-D3 single point, 6 runs (79 to 80 atoms): 12 to 24 s each on 16 vCPUs (AMD EPYC, Intel Xeon).", "HSE06 single point, 6 runs (79 to 80 atoms): 32 to 70 s each on 16 vCPUs (AMD EPYC, Intel Xeon)."]}